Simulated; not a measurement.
{"series": "Pairs of Cu on a site of Zn with a defect on a site of O in wurtzite ZnO, at the charge -1", "what_changes": "the partner", "about": "These values are gathered from the members' own records, and the series may have further members that aren't given here. A pair of members is compared in the methods that have both. The methods disagree on it if two put it in opposite orders, each by more than any stated margin, and it's otherwise too close to tell if one is within that margin. Signs are counted likewise. A percentage is null where the mean size is within the margin. Agreement between methods doesn't show that they're right.", "quantities": [{"quantity": "the relaxation volume with the Fermi level tied to the valence band's edge, in Å³", "methods_and_checks": ["Plane-wave PAW DFT, from supercells' stresses, with each method on its own lattice. Against measurements, and as a share of their mean size, HSE06 missed the volumes of 12 dopants in Si, Ge, GaAs and diamond by 20% on average, the pressure shifts of 16 levels in Si, Ge, GaAs and InP by 19%, and the traceless dipoles of 6 defects in Si and diamond by 26%, with every clear sign right. Most of those levels' shifts are largely the band's own. No other host was checked, and so no oxide or nitride."], "members": [{"member": "N on a site of O", "HSE06": 0.5, "DD-r²SCAN": 0.4, "r²SCAN": -0.3}, {"member": "a vacancy of O", "HSE06": -10.6, "DD-r²SCAN": -11.3, "r²SCAN": -12.8, "HSEsol": -11.3}], "agreement": {"margin": 0.7, "all methods": {"on_each_member's_sign": {"agree": 1, "disagree": 0, "too_close_to_tell": 1}, "on_each_pair's_order": {"agree": 1, "disagree": 0}}, "DD-r²SCAN against HSE06": {"on_each_member's_sign": {"agree": 1, "disagree": 0, "too_close_to_tell": 1}, "on_each_pair's_order": {"agree": 1, "disagree": 0}, "mean_difference": -0.4, "mean_absolute_difference_as_percent_of_the_mean_size": 7.2, "mean_absolute_difference_in_changes_between_members_as_percent_of_their_mean_size": 5.4}, "r²SCAN against HSE06": {"on_each_member's_sign": {"agree": 1, "disagree": 0, "too_close_to_tell": 1}, "on_each_pair's_order": {"agree": 1, "disagree": 0}, "mean_difference": -1.5, "mean_absolute_difference_as_percent_of_the_mean_size": 27.0, "mean_absolute_difference_in_changes_between_members_as_percent_of_their_mean_size": 12.6}}}]}